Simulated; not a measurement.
{"material": "P6₃mc GaN(10-10) on I-42m Zr₃GeO₈(001)", "family": "junctions of semiconductors and insulators", "design": {"substrate": "Zr3GeO8", "film": "GaN", "fit": 1}, "method": "One abrupt interface between two stoichiometric slabs in vacuum, at 0 K, with the film strained to the substrate. Indices are on the axes of each space group's standard setting. Each crystal was relaxed beforehand in r²SCAN+rVV10 in VASP. The learned potential PET-MAD ranked its faces and endings, and with D3 chose the arrangement, and but for magnetic metals and some other magnets set the film's thinning and inner displacements and each slab's far face, which DFT holds as they are. r²SCAN+rVV10 in our DFT code (PAW, 480 eV, dipole correction) relaxed up to 6 Å on each side of the interface, and the same atoms of each slab alone, for up to three pairs of endings. The values are those of the pair with the highest work of separation less the cost of its two cuts, which is the potential's less what the bare slabs gain in DFT. Band edges are those of the unstrained bulk crystals in HSE06, plus any spin–orbit shift from r²SCAN in VASP, lined up by the atoms' potentials in each slab's middle, and followed to the interface along any field there.", "check_against_measurements": {"summary": "The valence offsets were compared with published measurements on 103 pairs, whatever face was measured, and the conduction offsets on 40, many of them derived from measured gaps. They were 0.91 and 0.93 eV off (root mean square). Half of the valence offsets were within 0.38 eV, but 19 missed by over 1 eV, and the worst by 3.9 eV. Sorted afterwards, those with a face that is said to be made neutral by a partly filled plane, or with a warning of a field, did no better than predicting no change, and those with a gap of over 6 eV were about 1.2 eV off. The work and the dipole are unchecked. About a fifth of the library was added after this comparison: most of its magnets, ordered alloys and semimetals, every crystal of over 24 atoms, and those with Pr, Nd or a noble gas.", "properties": {"valence offset": {"bar": "missed, with a mean error in a change of 0.92 eV, against a bar of 0.35 and 1.76 for predicting no change", "least_change_taken_as_resolved": "0.95 eV"}, "conduction offset": {"bar": "missed, with a mean error in a change of 0.70 eV, against a bar of 0.35 and 1.42 for predicting no change", "least_change_taken_as_resolved": "0.95 eV"}}}, "known_limit": "Our DFT code often warns that a k-mesh, which is shifted off Γ, lacks the crystal's symmetry. For 107 bulk crystals with that warning, the HSE06 gaps were within 0.1 eV of VASP's. Its effect on the slabs is untested.", "warnings": ["Nothing tests how far the two crystals would react in time, or whether this interface could be grown. Other faces, endings or oxygen contents can give very different values."], "substrate": {"formula": "Zr3GeO8", "space_group": "I-42m", "lattice_lengths_A": [5.009, 5.009, 10.454], "face": "(001)", "cells_in_the_ending": 1, "outer_planes_before_relaxing": "O₂, Zr₂ at 1.0 Å, O₂ at 1.9 Å, O₂ at 2.6 Å", "on_the_relaxed_bare_face": "each element's outermost atom lies at a depth of 0.0 Å for O, 0.9 Å for Zr and 3.6 Å for Ge", "hse06_gap_eV": 5.72, "r2scan_rvv10_gap_without_spin_orbit_coupling_eV": 4.58, "spin_orbit_coupling_included": true, "bare_ionisation_energy_eV": 8.82, "bare_electron_affinity_eV": 3.1}, "film": {"formula": "GaN", "space_group": "P6_3mc", "lattice_lengths_A": [3.182, 3.182, 5.183], "face": "(10-10)", "cells_in_the_ending": 1, "outer_planes_before_relaxing": "GaN, GaN at 0.9 Å, GaN at 2.8 Å", "on_the_relaxed_bare_face": "each element's outermost atom lies at a depth of 0.0 Å for N and 0.2 Å for Ga", "note": "The lattice lengths are the unstrained crystal's, and the bare levels the strained film's.", "hse06_gap_eV": 3.2, "r2scan_rvv10_gap_without_spin_orbit_coupling_eV": 2.32, "spin_orbit_coupling_included": true, "bare_ionisation_energy_eV": 6.44, "bare_electron_affinity_eV": 3.24}, "fit": "3 cells of GaN(10-10) on 2 of Zr₃GeO₈(001), with [0001] along [100], in 50.2 Å² and 180 atoms; the film is strained by +4.9% and −3.4% in the plane and −0.8% along its normal", "values": {"valence_offset_eV": 2.16, "conduction_offset_eV": -0.35, "work_of_separation_J_per_m2": 1.44, "shortest_distance_across_A": 1.92, "interface_dipole_eV": -0.22, "alignment": "straddling (type I), with the lower conduction edge in GaN and the higher valence edge in GaN"}, "standard_errors": {"work_of_separation_J_per_m2": 0.04, "valence_offset_eV": 0.1, "conduction_offset_eV": 0.1, "interface_dipole_eV": 0.18}, "definitions": {"valence_offset_eV": "The film's valence edge less the substrate's.", "conduction_offset_eV": "The film's conduction edge less the substrate's.", "work_of_separation_J_per_m2": "The energy to part the interface into two relaxed slabs, with the film still strained.", "shortest_distance_across_A": "The shortest distance between an atom of the substrate and one of the film.", "interface_dipole_eV": "How far joining raises the film's levels against the substrate's, from where a common vacuum level puts them.", "standard_errors": "Rough allowances for tied endings, a field in a slab, charge in r²SCAN's bands or a semimetal's gap on the k-mesh. They aren't statistical, and leave out the method's own error."}, "search": ["the learned potential PET-MAD, with D3's dispersion, relaxed 32 placings of 2 pairs of endings, and has a work of separation of 1.49 J/m² for this one", "Zr₃GeO₈ ends, before relaxing and in one cell of its face, in O₂, Zr₂ at 1.0 Å, O₂ at 1.9 Å, O₂ at 2.6 Å", "GaN ends, before relaxing and in one cell of its face, in GaN, GaN at 0.9 Å, GaN at 2.8 Å"], "other_endings": ["in the same DFT with Zr₃GeO₈ ending in O₂, ZrGe at 0.9 Å, O₂ at 1.9 Å, O₂ at 2.6 Å, which ranks 0.09 J/m² behind: valence offset +2.36 eV, conduction offset −0.15 eV, dipole +0.14 eV and work of separation 1.35 J/m², with a bare ionisation energy of 8.66 eV for Zr₃GeO₈ and Ga–O nearest across (its joined cell's furthest atom, of O, moved 0.55 Å)", "another pair of endings ties with the first, in this ranking or in the potential's alone, so its values could have come first"], "bonding": "shortest distance across 1.92 Å (Ga–O, the film's atom first); contacts within 1.17 times their covalent radii and 0.7 Å of both atoms' shortest: Ga–O 6.0 per nm² at 1.92–2.02 Å, N–Zr 4.0 per nm² at 2.26–2.28 Å", "structure": {"cell_A": [[5.009, 0.0, 0.0], [0.0, 10.018, 0.0], [0.0, 0.0, 53.76]], "symbols": "O O Zr Ge O O O O Zr Zr O O O O Zr Ge O O O O Zr Zr O O O O Zr Ge O O O O Zr Zr O O O O Zr Ge O O O O Zr Zr O O O O Zr Ge O O O O Zr Zr O O O O Zr Ge O O O O Zr Zr O O O O Zr Ge O O O O Zr Zr O O O O Zr Ge O O O O Zr Zr O O Ga N Ga N Ga N Ga N Ga N Ga N Ga N Ga N Ga N Ga N Ga N Ga N Ga N Ga N Ga N Ga N Ga N Ga N Ga N Ga N Ga N Ga N Ga N Ga N Ga N Ga N Ga N Ga N Ga N Ga N Ga N Ga N Ga N Ga N Ga N Ga N Ga N Ga N Ga N Ga N Ga N Ga N", "substrate_atoms": 96, "positions_from_the_learned_potential_A": [[3.66, 3.67, 7.34], [1.33, 1.34, 7.34], [5.0, 0.0, 8.28], [2.5, 2.51, 8.05], [3.58, 1.42, 9.01], [1.42, 3.58, 9.01], [0.96, 0.97, 9.94], [4.04, 4.04, 9.94], [5.01, 2.51, 10.83], [2.5, 0.0, 10.83], [3.48, 1.53, 11.76], [1.53, 3.48, 11.76], [1.07, 1.07, 12.53], [3.94, 3.94, 12.53], [2.5, 2.5, 13.46], [0.0, 0.0, 13.46], [1.07, 3.94, 14.4], [3.94, 1.07, 14.4], [3.49, 3.49, 15.12], [1.52, 1.52, 15.12], [2.5, 0.0, 16.08], [0.0, 2.5, 16.08], [0.99, 4.02, 17.03], [4.02, 0.99, 17.03], [3.57, 3.57, 17.75], [1.44, 1.44, 17.75], [0.0, 0.0, 18.69], [2.5, 2.5, 18.69], [3.57, 1.44, 19.63], [1.44, 3.57, 19.63], [0.99, 0.99, 20.35], [4.02, 4.02, 20.35], [0.0, 2.5, 21.3], [2.5, 0.0, 21.3], [3.52, 1.52, 22.26], [1.52, 3.46, 22.26], [1.18, 1.01, 23.03], [3.88, 3.97, 23.02], [2.54, 2.49, 23.96], [0.01, 10.02, 23.87], [0.99, 3.83, 24.77], [4.12, 1.23, 24.76], [3.41, 3.58, 25.73], [1.69, 1.34, 25.8], [2.49, 9.98, 27.11], [0.06, 2.49, 26.28], [1.01, 3.76, 27.46], [4.18, 1.2, 27.55], [3.66, 8.68, 7.34], [1.33, 6.35, 7.34], [5.0, 5.01, 8.28], [2.5, 7.51, 8.05], [3.58, 6.43, 9.01], [1.42, 8.59, 9.01], [0.96, 5.97, 9.94], [4.04, 9.05, 9.94], [5.01, 7.52, 10.83], [2.5, 5.01, 10.83], [3.48, 6.54, 11.76], [1.53, 8.49, 11.76], [1.07, 6.08, 12.53], [3.94, 8.95, 12.53], [2.5, 7.51, 13.46], [0.0, 5.01, 13.46], [1.07, 8.95, 14.4], [3.94, 6.08, 14.4], [3.49, 8.5, 15.12], [1.52, 6.53, 15.12], [2.5, 5.01, 16.08], [0.0, 7.51, 16.08], [0.99, 9.03, 17.03], [4.02, 5.99, 17.03], [3.57, 8.58, 17.75], [1.44, 6.44, 17.75], [0.0, 5.01, 18.69], [2.5, 7.51, 18.69], [3.57, 6.44, 19.63], [1.44, 8.58, 19.63], [0.99, 5.99, 20.35], [4.02, 9.03, 20.35], [0.0, 7.51, 21.3], [2.5, 5.01, 21.3], [3.49, 6.56, 22.25], [1.49, 8.5, 22.27], [1.13, 6.05, 23.02], [3.84, 8.99, 23.04], [2.48, 7.52, 23.94], [5.01, 5.01, 23.89], [0.88, 8.76, 24.78], [4.05, 6.24, 24.76], [3.27, 8.62, 25.85], [1.65, 6.47, 25.75], [2.44, 4.99, 26.87], [4.97, 7.51, 26.29], [0.58, 8.9, 27.6], [4.35, 5.96, 27.42], [1.83, 3.8, 46.19], [0.03, 3.8, 46.42], [4.49, 2.13, 45.66], [2.56, 2.13, 45.61], [1.95, 2.13, 43.7], [0.03, 2.13, 43.72], [4.48, 0.46, 42.87], [2.54, 0.46, 42.88], [1.96, 3.8, 41.02], [0.03, 3.8, 41.0], [4.47, 2.13, 40.13], [2.53, 2.13, 40.15], [1.96, 2.13, 38.28], [0.03, 2.13, 38.26], [4.47, 0.46, 37.39], [2.53, 0.46, 37.41], [1.96, 3.8, 35.55], [0.03, 3.8, 35.53], [4.47, 2.13, 34.66], [2.53, 2.13, 34.68], [1.96, 2.15, 32.81], [0.02, 2.15, 32.81], [4.48, 0.45, 32.01], [2.55, 0.44, 32.04], [1.89, 3.78, 30.02], [4.96, 3.8, 30.05], [4.32, 2.05, 29.36], [2.46, 2.09, 29.37], [1.83, 7.14, 46.19], [0.03, 7.14, 46.42], [4.49, 5.47, 45.66], [2.56, 5.47, 45.61], [1.95, 5.47, 43.7], [0.03, 5.47, 43.72], [4.48, 3.8, 42.87], [2.54, 3.8, 42.88], [1.96, 7.14, 41.02], [0.03, 7.14, 41.0], [4.47, 5.47, 40.13], [2.53, 5.47, 40.15], [1.96, 5.47, 38.28], [0.03, 5.47, 38.26], [4.47, 3.8, 37.39], [2.53, 3.8, 37.41], [1.96, 7.14, 35.55], [0.03, 7.14, 35.53], [4.47, 5.47, 34.66], [2.53, 5.47, 34.68], [1.97, 5.48, 32.79], [0.02, 5.47, 32.8], [4.43, 3.81, 31.93], [2.5, 3.82, 31.94], [2.03, 7.17, 29.95], [0.09, 7.15, 30.07], [4.41, 5.5, 29.27], [2.47, 5.44, 29.13], [1.83, 0.46, 46.19], [0.03, 0.46, 46.42], [4.49, 8.81, 45.66], [2.56, 8.81, 45.61], [1.95, 8.81, 43.7], [0.03, 8.81, 43.72], [4.48, 7.14, 42.87], [2.54, 7.14, 42.88], [1.96, 0.46, 41.02], [0.03, 0.46, 41.0], [4.47, 8.81, 40.13], [2.53, 8.81, 40.15], [1.96, 8.81, 38.28], [0.03, 8.81, 38.26], [4.47, 7.14, 37.39], [2.53, 7.14, 37.41], [1.96, 0.46, 35.55], [0.03, 0.46, 35.53], [4.47, 8.81, 34.66], [2.53, 8.81, 34.68], [1.98, 8.78, 32.82], [0.04, 8.79, 32.83], [4.49, 7.14, 31.93], [2.55, 7.15, 31.88], [2.0, 0.47, 30.19], [0.09, 0.46, 30.2], [4.61, 8.87, 29.3], [2.7, 8.92, 29.13]], "relaxed_positions_A": [[3.66, 3.67, 7.34], [1.33, 1.34, 7.34], [5.0, 0.0, 8.28], [2.5, 2.51, 8.05], [3.58, 1.42, 9.01], [1.42, 3.58, 9.01], [0.96, 0.97, 9.94], [4.04, 4.04, 9.94], [5.01, 2.51, 10.83], [2.5, 0.0, 10.83], [3.48, 1.53, 11.76], [1.53, 3.48, 11.76], [1.07, 1.07, 12.53], [3.94, 3.94, 12.53], [2.5, 2.5, 13.46], [0.0, 0.0, 13.46], [1.07, 3.94, 14.4], [3.94, 1.07, 14.4], [3.49, 3.49, 15.12], [1.52, 1.52, 15.12], [2.5, 0.0, 16.08], [0.0, 2.5, 16.08], [0.99, 4.02, 17.03], [4.02, 0.99, 17.03], [3.57, 3.57, 17.75], [1.44, 1.44, 17.75], [0.0, 0.0, 18.69], [2.5, 2.5, 18.69], [3.57, 1.44, 19.63], [1.44, 3.57, 19.63], [0.99, 0.99, 20.35], [4.02, 4.02, 20.35], [0.0, 2.5, 21.3], [2.5, 0.0, 21.3], [3.51, 1.53, 22.24], [1.52, 3.46, 22.24], [1.17, 1.01, 23.01], [3.88, 3.98, 23.01], [2.54, 2.49, 23.97], [0.01, 10.02, 23.88], [0.99, 3.83, 24.76], [4.12, 1.24, 24.74], [3.41, 3.59, 25.73], [1.68, 1.34, 25.78], [2.5, 9.98, 27.13], [0.07, 2.5, 26.29], [1.0, 3.78, 27.45], [4.18, 1.2, 27.54], [3.66, 8.68, 7.34], [1.33, 6.35, 7.34], [5.0, 5.01, 8.28], [2.5, 7.51, 8.05], [3.58, 6.43, 9.01], [1.42, 8.59, 9.01], [0.96, 5.97, 9.94], [4.04, 9.05, 9.94], [5.01, 7.52, 10.83], [2.5, 5.01, 10.83], [3.48, 6.54, 11.76], [1.53, 8.49, 11.76], [1.07, 6.08, 12.53], [3.94, 8.95, 12.53], [2.5, 7.51, 13.46], [0.0, 5.01, 13.46], [1.07, 8.95, 14.4], [3.94, 6.08, 14.4], [3.49, 8.5, 15.12], [1.52, 6.53, 15.12], [2.5, 5.01, 16.08], [0.0, 7.51, 16.08], [0.99, 9.03, 17.03], [4.02, 5.99, 17.03], [3.57, 8.58, 17.75], [1.44, 6.44, 17.75], [0.0, 5.01, 18.69], [2.5, 7.51, 18.69], [3.57, 6.44, 19.63], [1.44, 8.58, 19.63], [0.99, 5.99, 20.35], [4.02, 9.03, 20.35], [0.0, 7.51, 21.3], [2.5, 5.01, 21.3], [3.48, 6.56, 22.24], [1.49, 8.49, 22.25], [1.12, 6.05, 23.01], [3.84, 9.0, 23.03], [2.47, 7.53, 23.94], [5.0, 5.01, 23.9], [0.87, 8.76, 24.76], [4.04, 6.25, 24.75], [3.27, 8.64, 25.84], [1.64, 6.48, 25.74], [2.44, 5.0, 26.87], [4.96, 7.52, 26.3], [0.58, 8.91, 27.59], [4.35, 5.97, 27.41], [1.84, 3.79, 46.19], [0.04, 3.79, 46.42], [4.5, 2.12, 45.66], [2.57, 2.12, 45.61], [1.96, 2.12, 43.7], [0.03, 2.12, 43.72], [4.49, 0.45, 42.87], [2.55, 0.45, 42.88], [1.97, 3.79, 41.02], [0.04, 3.79, 41.0], [4.48, 2.12, 40.13], [2.54, 2.12, 40.15], [1.97, 2.12, 38.28], [0.04, 2.12, 38.26], [4.48, 0.45, 37.39], [2.54, 0.45, 37.41], [1.97, 3.79, 35.55], [0.04, 3.79, 35.53], [4.48, 2.12, 34.66], [2.54, 2.12, 34.68], [1.97, 2.14, 32.82], [0.03, 2.14, 32.81], [4.49, 0.44, 32.02], [2.56, 0.43, 32.04], [1.89, 3.76, 30.02], [4.96, 3.79, 30.05], [4.32, 2.03, 29.37], [2.45, 2.08, 29.33], [1.84, 7.13, 46.19], [0.04, 7.13, 46.42], [4.5, 5.46, 45.66], [2.57, 5.46, 45.61], [1.96, 5.46, 43.7], [0.03, 5.46, 43.72], [4.49, 3.79, 42.87], [2.55, 3.79, 42.88], [1.97, 7.13, 41.02], [0.04, 7.13, 41.0], [4.48, 5.46, 40.13], [2.54, 5.46, 40.15], [1.97, 5.46, 38.28], [0.04, 5.46, 38.26], [4.48, 3.79, 37.39], [2.54, 3.79, 37.41], [1.97, 7.13, 35.55], [0.04, 7.13, 35.53], [4.48, 5.46, 34.66], [2.54, 5.46, 34.68], [1.97, 5.47, 32.8], [0.03, 5.46, 32.79], [4.43, 3.8, 31.93], [2.5, 3.81, 31.93], [2.04, 7.16, 29.96], [0.1, 7.14, 30.07], [4.41, 5.49, 29.27], [2.48, 5.42, 29.12], [1.84, 0.45, 46.19], [0.04, 0.45, 46.42], [4.5, 8.8, 45.66], [2.57, 8.8, 45.61], [1.96, 8.8, 43.7], [0.03, 8.8, 43.72], [4.49, 7.13, 42.87], [2.55, 7.13, 42.88], [1.97, 0.45, 41.02], [0.04, 0.45, 41.0], [4.48, 8.8, 40.13], [2.54, 8.8, 40.15], [1.97, 8.8, 38.28], [0.04, 8.8, 38.26], [4.48, 7.13, 37.39], [2.54, 7.13, 37.41], [1.97, 0.45, 35.55], [0.04, 0.45, 35.53], [4.48, 8.8, 34.66], [2.54, 8.8, 34.68], [1.99, 8.77, 32.83], [0.05, 8.78, 32.82], [4.5, 7.13, 31.93], [2.56, 7.14, 31.87], [2.01, 0.47, 30.2], [0.09, 0.45, 30.2], [4.61, 8.85, 29.3], [2.71, 8.92, 29.11]], "largest_force_eV_per_A": 0.017}, "run_times": ["structure search with the learned potential PET-MAD and D3 (180 atoms): 511 s on 16 vCPUs (AMD EPYC).", "r²SCAN+rVV10 potentials and edges of a bulk crystal in our DFT code, 2 runs (4 to 12 atoms): 6 to 9 s each on 16 vCPUs (Intel Xeon).", "HSE06 band edges of a bulk crystal in our DFT code, 2 runs (4 to 12 atoms): 9 to 13 s each on 16 vCPUs (AMD EPYC, Intel Xeon).", "r²SCAN+rVV10 relaxation of a slab in our DFT code, 5 runs (84 to 180 atoms): 46 to 496 s each on 16 vCPUs (AMD EPYC, Intel Xeon).", "r²SCAN+rVV10 single point of a slab in our DFT code, 5 runs (84 to 180 atoms): 35 to 279 s each on 16 vCPUs (AMD EPYC, Intel Xeon)."]}